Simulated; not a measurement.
{"formula": "YSb3O9", "space_group": "Cmcm", "property": "infrared spectrum", "method": {"name": "r²SCAN, from the harmonic vibrations at Γ and the Born charges", "program": "dft", "known_error": "In our tests of r²SCAN on 200 measured infrared and Raman lines of 41 crystals, half of the frequencies were within 1.6% and nine in ten within 7%, soft ones worst, but no intensity was compared with a measurement."}, "notes": ["By symmetry, the optical modes are 11Ag + 8B1g + 6B2g + 11B3g, seen in Raman spectra alone; 12B1u + 12B2u + 8B3u, seen in infrared spectra alone; and 7Au, seen in neither.", "Only a few kinds of bond are examined in naming a mode's motion, so it may also stretch others.", "The lines are at their harmonic, transverse frequencies. Stability away from Γ wasn't calculated. Intensities are areas, averaged over directions and for a mole of the formula as it's written. A relative one has the largest as 100, and is null where symmetry forbids the line. Brackets give the direction of the field that is absorbed. Only the main shares of the kinetic energy are given.", "The values leave out spin–orbit coupling.", "The remaining notes are on the crystal's structure and ground state.", "The gap in r²SCAN is typically 20 to 30% too narrow, by our tests."], "structure": {"cell": {"a": 6.545, "b": 8.787, "c": 11.465}, "sites": [["Y", "4c", 0, 0.253, 0.25], ["Sb", "4a", 0, 0, 0], ["Sb", "8f", 0, 0.3769, 0.593], ["O", "4c", 0, 0.5472, 0.25], ["O", "8f", 0, 0.1613, 0.6201], ["O", "8f", 0, 0.3932, 0.076], ["O", "16h", 0.194, 0.1161, 0.1031]], "relaxed_in": "r²SCAN", "starting_structure": "a guess, made by putting other elements into another crystal's structure, and relaxing or resizing it with learned potentials"}, "values": {"infrared_active_lines": 32, "strongest_line_cm-1": 615, "its_intensity_km_per_mol": 1483, "total_intensity_km_per_mol": 10096, "highest_polar_longitudinal_frequency_cm-1": 922, "lines": [{"frequency_cm-1": 58, "symmetry": "Au", "relative_intensity": null, "raman_active": false, "kinetic_energy": "Sb 72%, O 28%"}, {"frequency_cm-1": 75, "symmetry": "B1g", "relative_intensity": null, "raman_active": true, "kinetic_energy": "Y 54%, O 42%"}, {"frequency_cm-1": 84, "symmetry": "B1u (∥ c)", "relative_intensity": 0, "raman_active": false, "kinetic_energy": "Sb 75%, O 24%"}, {"frequency_cm-1": 93, "symmetry": "B3u (∥ a)", "relative_intensity": 5, "raman_active": false, "kinetic_energy": "Y 55%, O 28%, Sb 17%"}, {"frequency_cm-1": 113, "symmetry": "B2u (∥ b)", "relative_intensity": 9, "raman_active": false, "kinetic_energy": "Y 58%, Sb 31%"}, {"frequency_cm-1": 114, "symmetry": "Ag", "relative_intensity": null, "raman_active": true, "kinetic_energy": "Y 79%"}, {"frequency_cm-1": 115, "symmetry": "B2g", "relative_intensity": null, "raman_active": true, "kinetic_energy": "O 94%"}, {"frequency_cm-1": 128, "symmetry": "B1g", "relative_intensity": null, "raman_active": true, "kinetic_energy": "O 58%, Y 26%, Sb 16%"}, {"frequency_cm-1": 152, "symmetry": "Ag", "relative_intensity": null, "raman_active": true, "kinetic_energy": "Sb 48%, O 34%, Y 18%"}, {"frequency_cm-1": 155, "symmetry": "B3g", "relative_intensity": null, "raman_active": true, "kinetic_energy": "Sb 73%, O 27%"}, {"frequency_cm-1": 160, "symmetry": "B1u (∥ c)", "relative_intensity": 28, "raman_active": false, "kinetic_energy": "Y 69%, Sb 23%"}, {"frequency_cm-1": 162, "symmetry": "B2u (∥ b)", "relative_intensity": 3, "raman_active": false, "kinetic_energy": "Sb 59%, O 22%, Y 19%"}, {"frequency_cm-1": 163, "symmetry": "Au", "relative_intensity": null, "raman_active": false, "kinetic_energy": "O 80%, Sb 20%"}, {"frequency_cm-1": 180, "symmetry": "B1u (∥ c)", "relative_intensity": 9, "raman_active": false, "kinetic_energy": "Sb 76%, O 20%"}, {"frequency_cm-1": 183, "symmetry": "B3g", "relative_intensity": null, "raman_active": true, "kinetic_energy": "Y 82%"}, {"frequency_cm-1": 190, "symmetry": "B1g", "relative_intensity": null, "raman_active": true, "kinetic_energy": "Sb 43%, O 41%, Y 16%"}, {"frequency_cm-1": 193, "symmetry": "B3u (∥ a)", "relative_intensity": 2, "raman_active": false, "kinetic_energy": "O 63%, Y 26%"}, {"frequency_cm-1": 196, "symmetry": "B2g", "relative_intensity": null, "raman_active": true, "kinetic_energy": "Sb 65%, O 35%"}, {"frequency_cm-1": 203, "symmetry": "B3u (∥ a)", "relative_intensity": 5, "raman_active": false, "kinetic_energy": "O 95%"}, {"frequency_cm-1": 228, "symmetry": "Au", "relative_intensity": null, "raman_active": false, "kinetic_energy": "O 72%, Sb 28%"}, {"frequency_cm-1": 234, "symmetry": "B1g", "relative_intensity": null, "raman_active": true, "kinetic_energy": "O 100%"}, {"frequency_cm-1": 234, "symmetry": "B3u (∥ a)", "relative_intensity": 72, "raman_active": false, "kinetic_energy": "O 71%, Sb 29%"}, {"frequency_cm-1": 240, "symmetry": "B2u (∥ b)", "relative_intensity": 12, "raman_active": false, "kinetic_energy": "Sb 81%"}, {"frequency_cm-1": 240, "symmetry": "B2g", "relative_intensity": null, "raman_active": true, "kinetic_energy": "O 83%, Sb 17%"}, {"frequency_cm-1": 251, "symmetry": "B2u (∥ b)", "relative_intensity": 7, "raman_active": false, "kinetic_energy": "Sb 79%, O 21%"}, {"frequency_cm-1": 256, "symmetry": "B1u (∥ c)", "relative_intensity": 3, "raman_active": false, "kinetic_energy": "Sb 73%, O 17%"}, {"frequency_cm-1": 257, "symmetry": "B1g", "relative_intensity": null, "raman_active": true, "kinetic_energy": "O 73%, Sb 23%"}, {"frequency_cm-1": 270, "symmetry": "B3g", "relative_intensity": null, "raman_active": true, "kinetic_energy": "Sb 64%, O 22%"}, {"frequency_cm-1": 280, "symmetry": "Ag", "relative_intensity": null, "raman_active": true, "kinetic_energy": "Sb 54%, O 43%"}, {"frequency_cm-1": 288, "symmetry": "Au", "relative_intensity": null, "raman_active": false, "kinetic_energy": "O 91%"}, {"frequency_cm-1": 307, "symmetry": "B1u (∥ c)", "relative_intensity": 9, "raman_active": false, "kinetic_energy": "O 82%, Sb 17%"}, {"frequency_cm-1": 311, "symmetry": "B3u (∥ a)", "relative_intensity": 4, "raman_active": false, "kinetic_energy": "Sb 50%, O 48%"}, {"frequency_cm-1": 312, "symmetry": "B3g", "relative_intensity": null, "raman_active": true, "kinetic_energy": "O 72%, Sb 27%"}, {"frequency_cm-1": 321, "symmetry": "Ag", "relative_intensity": null, "raman_active": true, "kinetic_energy": "O 74%, Sb 26%"}, {"frequency_cm-1": 321, "symmetry": "B2u (∥ b)", "relative_intensity": 41, "raman_active": false, "kinetic_energy": "O 90%"}, {"frequency_cm-1": 328, "symmetry": "Au", "relative_intensity": null, "raman_active": false, "kinetic_energy": "Sb 65%, O 35%"}, {"frequency_cm-1": 367, "symmetry": "B2g", "relative_intensity": null, "raman_active": true, "kinetic_energy": "O 97%"}, {"frequency_cm-1": 374, "symmetry": "B3u (∥ a)", "relative_intensity": 26, "raman_active": false, "kinetic_energy": "O 77%, Sb 23%"}, {"frequency_cm-1": 374, "symmetry": "B2u (∥ b)", "relative_intensity": 16, "raman_active": false, "kinetic_energy": "O 81%, Sb 18%"}, {"frequency_cm-1": 399, "symmetry": "Ag", "relative_intensity": null, "raman_active": true, "kinetic_energy": "O 69%, Sb 31%"}, {"frequency_cm-1": 400, "symmetry": "B3g", "relative_intensity": null, "raman_active": true, "kinetic_energy": "O 100%"}, {"frequency_cm-1": 405, "symmetry": "B1g", "relative_intensity": null, "raman_active": true, "kinetic_energy": "O 97%"}, {"frequency_cm-1": 426, "symmetry": "B2g", "relative_intensity": null, "raman_active": true, "kinetic_energy": "O 94%"}, {"frequency_cm-1": 427, "symmetry": "B1u (∥ c)", "relative_intensity": 22, "raman_active": false, "kinetic_energy": "O 85%, Sb 15%"}, {"frequency_cm-1": 429, "symmetry": "B1g", "relative_intensity": null, "raman_active": true, "kinetic_energy": "O 91%"}, {"frequency_cm-1": 444, "symmetry": "Ag", "relative_intensity": null, "raman_active": true, "kinetic_energy": "O 90%"}, {"frequency_cm-1": 449, "symmetry": "B2u (∥ b)", "relative_intensity": 45, "raman_active": false, "kinetic_energy": "O 91%"}, {"frequency_cm-1": 460, "symmetry": "B1u (∥ c)", "relative_intensity": 37, "raman_active": false, "kinetic_energy": "O 68%, Sb 32%", "motion": "stretches Sb–O"}, {"frequency_cm-1": 481, "symmetry": "Au", "relative_intensity": null, "raman_active": false, "kinetic_energy": "O 99%"}, {"frequency_cm-1": 481, "symmetry": "B3u (∥ a)", "relative_intensity": 9, "raman_active": false, "kinetic_energy": "O 99%"}, {"frequency_cm-1": 496, "symmetry": "B3g", "relative_intensity": null, "raman_active": true, "kinetic_energy": "O 86%"}, {"frequency_cm-1": 506, "symmetry": "Ag", "relative_intensity": null, "raman_active": true, "kinetic_energy": "O 88%"}, {"frequency_cm-1": 517, "symmetry": "B2u (∥ b)", "relative_intensity": 17, "raman_active": false, "kinetic_energy": "O 75%, Sb 25%", "motion": "stretches Sb–O"}, {"frequency_cm-1": 537, "symmetry": "B1u (∥ c)", "relative_intensity": 17, "raman_active": false, "kinetic_energy": "O 93%", "motion": "stretches Sb–O"}, {"frequency_cm-1": 574, "symmetry": "B3g", "relative_intensity": null, "raman_active": true, "kinetic_energy": "O 100%", "motion": "stretches Sb–O"}, {"frequency_cm-1": 577, "symmetry": "B2u (∥ b)", "relative_intensity": 1, "raman_active": false, "kinetic_energy": "O 93%", "motion": "stretches Sb–O"}, {"frequency_cm-1": 589, "symmetry": "Ag", "relative_intensity": null, "raman_active": true, "kinetic_energy": "O 100%", "motion": "stretches Sb–O"}, {"frequency_cm-1": 589, "symmetry": "B2g", "relative_intensity": null, "raman_active": true, "kinetic_energy": "O 97%", "motion": "stretches Sb–O"}, {"frequency_cm-1": 602, "symmetry": "B1g", "relative_intensity": null, "raman_active": true, "kinetic_energy": "O 98%", "motion": "stretches Sb–O"}, {"frequency_cm-1": 604, "symmetry": "Au", "relative_intensity": null, "raman_active": false, "kinetic_energy": "O 94%", "motion": "stretches Sb–O"}, {"frequency_cm-1": 615, "symmetry": "B3u (∥ a)", "relative_intensity": 100, "raman_active": false, "kinetic_energy": "O 95%", "motion": "stretches Sb–O"}, {"frequency_cm-1": 644, "symmetry": "B3g", "relative_intensity": null, "raman_active": true, "kinetic_energy": "O 97%", "motion": "stretches Sb–O"}, {"frequency_cm-1": 649, "symmetry": "B1u (∥ c)", "relative_intensity": 51, "raman_active": false, "kinetic_energy": "O 92%", "motion": "stretches Sb–O"}, {"frequency_cm-1": 664, "symmetry": "Ag", "relative_intensity": null, "raman_active": true, "kinetic_energy": "O 98%", "motion": "stretches Sb–O"}, {"frequency_cm-1": 676, "symmetry": "B1u (∥ c)", "relative_intensity": 25, "raman_active": false, "kinetic_energy": "O 94%", "motion": "stretches Sb–O"}, {"frequency_cm-1": 680, "symmetry": "B2u (∥ b)", "relative_intensity": 45, "raman_active": false, "kinetic_energy": "O 96%", "motion": "stretches Sb–O"}, {"frequency_cm-1": 719, "symmetry": "B3g", "relative_intensity": null, "raman_active": true, "kinetic_energy": "O 98%", "motion": "stretches Sb–O"}, {"frequency_cm-1": 728, "symmetry": "Ag", "relative_intensity": null, "raman_active": true, "kinetic_energy": "O 98%", "motion": "stretches Sb–O"}, {"frequency_cm-1": 730, "symmetry": "B2u (∥ b)", "relative_intensity": 22, "raman_active": false, "kinetic_energy": "O 92%", "motion": "stretches Sb–O"}, {"frequency_cm-1": 750, "symmetry": "B1u (∥ c)", "relative_intensity": 17, "raman_active": false, "kinetic_energy": "O 96%", "motion": "stretches Sb–O"}, {"frequency_cm-1": 785, "symmetry": "B3g", "relative_intensity": null, "raman_active": true, "kinetic_energy": "O 97%", "motion": "stretches Sb–O"}, {"frequency_cm-1": 795, "symmetry": "Ag", "relative_intensity": null, "raman_active": true, "kinetic_energy": "O 98%", "motion": "stretches Sb–O"}, {"frequency_cm-1": 798, "symmetry": "B2u (∥ b)", "relative_intensity": 11, "raman_active": false, "kinetic_energy": "O 92%", "motion": "stretches Sb–O"}, {"frequency_cm-1": 908, "symmetry": "B1u (∥ c)", "relative_intensity": 12, "raman_active": false, "kinetic_energy": "O 98%", "motion": "stretches Sb–O"}, {"frequency_cm-1": 929, "symmetry": "B3g", "relative_intensity": null, "raman_active": true, "kinetic_energy": "O 95%", "motion": "stretches Sb–O"}]}, "ground_state": {"method": "r²SCAN", "program": "dft", "energy_above_hull_meV_per_atom": 26, "magnetic_order": "none"}, "notes_on_the_results": {"notes": ["The Born charges, as means over directions and each element's atoms, are 4.13 for Y, 4.83 for Sb and −2.07 for O. A line's dipole needn't follow from the mean Born charges, since their principal values run from 2.96 to 5.37 for Y and from −3.18 to −1.30 for O.", "The remaining notes are on the crystal's structure and ground state.", "The crystal lies 26 meV per atom above another structure of this formula, one built by analogy with a form of YTa₃O₉, in space group P2_1/m."]}, "run_times": {"this_property": ["r²SCAN DFPT Γ-point phonons, permittivity and Born charges with their ground state (26 atoms, 48 k-points, further k-points of its own for the field's response): 1.8 min on 16 vCPUs (Intel Xeon)."]}}